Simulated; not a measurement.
{"series": "Light impurities in IrO₂, at Ir vacancies", "what_changes": "the guest", "about": "These values are gathered from the members' own records, and the series may have further members that aren't given here. A pair of members is compared in the methods that have both. The methods disagree on it if two put it in opposite orders, each by more than any stated margin, and it's otherwise too close to tell if one is within that margin. Signs are counted likewise. A percentage is null where the mean size is within the margin. Agreement between methods doesn't show that they're right.", "quantities": [{"quantity": "the static solution energy from the guest's element, with the removed atom going to its own pure element, in eV", "methods_and_checks": ["Calculated in VASP, in an ideal crystal, at r²SCAN's structures, which began from learned potentials' searches. The other methods are single points. We found no sound measurement for this sort of guest and host, so these values are unchecked."], "members": [{"member": "H", "note": "The guest's element is taken as H₂ gas.", "r²SCAN": 2.04, "r²SCAN+rVV10": 2.08, "PBEsol": 1.3, "RPBE": 0.97}, {"member": "He", "note": "The guest's element is taken as He gas.", "r²SCAN": 4.91, "r²SCAN+rVV10": 5.0, "PBEsol": 4.04, "RPBE": 3.44}, {"member": "B", "note": "The guest's element is taken as α-rhombohedral B.", "r²SCAN": -1.46, "r²SCAN+rVV10": -1.45, "PBEsol": -1.49, "RPBE": -1.84}, {"member": "C", "note": "The guest's element is taken as diamond, which is not its standard state.", "r²SCAN": 2.45, "r²SCAN+rVV10": 2.53, "PBEsol": 2.41, "RPBE": 1.77}, {"member": "N", "note": "The guest's element is taken as N₂ gas. That vacancy isn't a plain one: with the guest a host atom leaves its site.", "r²SCAN": 5.17, "r²SCAN+rVV10": 5.13, "PBEsol": 4.04, "RPBE": 3.89}, {"member": "F", "note": "The guest's element is taken as F₂ gas. That vacancy isn't a plain one: with the guest a host atom leaves its site.", "r²SCAN": 4.4, "r²SCAN+rVV10": 4.39, "PBEsol": 3.74, "RPBE": 3.4}, {"member": "P", "note": "The guest's element is taken as P₂ gas, which is not its standard state.", "r²SCAN": -2.88, "r²SCAN+rVV10": -3.2, "PBEsol": -3.1, "RPBE": -2.05}, {"member": "S", "note": "The guest's element is taken as S₂ gas, which is not its standard state.", "r²SCAN": 2.36, "r²SCAN+rVV10": 2.18, "PBEsol": 1.65, "RPBE": 2.09}, {"member": "Cl", "note": "The guest's element is taken as Cl₂ gas.", "r²SCAN": 6.13, "r²SCAN+rVV10": 5.97, "PBEsol": 4.99, "RPBE": 5.2}, {"member": "Ar", "note": "The guest's element is taken as Ar gas.", "r²SCAN": 8.58, "r²SCAN+rVV10": 8.49, "PBEsol": 7.49, "RPBE": 7.5}, {"member": "Br", "note": "The guest's element is taken as Br₂ gas, which is not its standard state.", "r²SCAN": 5.63, "r²SCAN+rVV10": 5.42, "PBEsol": 4.44, "RPBE": 5.01}, {"member": "I", "note": "The guest's element is taken as I₂ gas, which is not its standard state. Its own record lists a doubt.", "r²SCAN": 3.98, "r²SCAN+rVV10": 3.72, "PBEsol": 3.23, "RPBE": 3.79}], "agreement": {"margin": 0.03, "all methods": {"on_each_member's_sign": {"agree": 12, "disagree": 0}, "on_each_pair's_order": {"agree": 62, "disagree": 3, "too_close_to_tell": 1}}, "r²SCAN+rVV10 against r²SCAN": {"on_each_member's_sign": {"agree": 12, "disagree": 0}, "on_each_pair's_order": {"agree": 66, "disagree": 0}, "mean_difference": -0.0875, "mean_absolute_difference_as_percent_of_the_mean_size": 3.0, "mean_absolute_difference_in_changes_between_members_as_percent_of_their_mean_size": 4.5}, "PBEsol against r²SCAN": {"on_each_member's_sign": {"agree": 12, "disagree": 0}, "on_each_pair's_order": {"agree": 65, "disagree": 0, "too_close_to_tell": 1}, "mean_difference": -0.714, "mean_absolute_difference_as_percent_of_the_mean_size": 17.1, "mean_absolute_difference_in_changes_between_members_as_percent_of_their_mean_size": 13.1}, "RPBE against r²SCAN": {"on_each_member's_sign": {"agree": 12, "disagree": 0}, "on_each_pair's_order": {"agree": 63, "disagree": 3}, "mean_difference": -0.678, "mean_absolute_difference_as_percent_of_the_mean_size": 19.6, "mean_absolute_difference_in_changes_between_members_as_percent_of_their_mean_size": 18.9}}}, {"quantity": "the static binding energy of an interstitial guest to the vacancy, positive where they attract, in eV", "methods_and_checks": ["Calculated in VASP, in an ideal crystal, at r²SCAN's structures, which began from learned potentials' searches. The other methods are single points. We found no sound measurement for this sort of guest and host, so these values are unchecked."], "members": [{"member": "H", "r²SCAN": 1.88, "r²SCAN+rVV10": 1.92, "PBEsol": 1.83, "RPBE": 1.59}, {"member": "He", "r²SCAN": 1.04, "r²SCAN+rVV10": 1.0, "PBEsol": 1.02, "RPBE": 1.1}, {"member": "B", "r²SCAN": 4.78, "r²SCAN+rVV10": 4.91, "PBEsol": 4.57, "RPBE": 3.99}, {"member": "C", "r²SCAN": 5.37, "r²SCAN+rVV10": 5.4, "PBEsol": 4.44, "RPBE": 4.1}, {"member": "N", "note": "That vacancy isn't a plain one: with the guest a host atom leaves its site.", "r²SCAN": 2.78, "r²SCAN+rVV10": 2.76, "PBEsol": 2.66, "RPBE": 2.58}, {"member": "F", "note": "That vacancy isn't a plain one: with the guest a host atom leaves its site.", "r²SCAN": 1.38, "r²SCAN+rVV10": 1.29, "PBEsol": 1.15, "RPBE": 1.24}, {"member": "P", "r²SCAN": 7.5, "r²SCAN+rVV10": 7.82, "PBEsol": 7.41, "RPBE": 5.68}, {"member": "S", "r²SCAN": 5.26, "r²SCAN+rVV10": 5.31, "PBEsol": 4.7, "RPBE": 4.07}, {"member": "Cl", "r²SCAN": 3.91, "r²SCAN+rVV10": 4.01, "PBEsol": 4.08, "RPBE": 3.3}, {"member": "Ar", "r²SCAN": 4.51, "r²SCAN+rVV10": 4.42, "PBEsol": 4.21, "RPBE": 4.17}, {"member": "Br", "r²SCAN": 5.8, "r²SCAN+rVV10": 5.77, "PBEsol": 5.44, "RPBE": 4.92}, {"member": "I", "note": "Its own record lists a doubt.", "r²SCAN": 8.53, "r²SCAN+rVV10": 8.68, "PBEsol": 8.05, "RPBE": 6.99}], "agreement": {"margin": 0.03, "all methods": {"on_each_member's_sign": {"agree": 12, "disagree": 0}, "on_each_pair's_order": {"agree": 61, "disagree": 5}}, "r²SCAN+rVV10 against r²SCAN": {"on_each_member's_sign": {"agree": 12, "disagree": 0}, "on_each_pair's_order": {"agree": 66, "disagree": 0}, "mean_difference": 0.0458, "mean_absolute_difference_as_percent_of_the_mean_size": 2.1, "mean_absolute_difference_in_changes_between_members_as_percent_of_their_mean_size": 4.8}, "PBEsol against r²SCAN": {"on_each_member's_sign": {"agree": 12, "disagree": 0}, "on_each_pair's_order": {"agree": 64, "disagree": 2}, "mean_difference": -0.265, "mean_absolute_difference_as_percent_of_the_mean_size": 6.7, "mean_absolute_difference_in_changes_between_members_as_percent_of_their_mean_size": 12.0}, "RPBE against r²SCAN": {"on_each_member's_sign": {"agree": 12, "disagree": 0}, "on_each_pair's_order": {"agree": 62, "disagree": 3, "too_close_to_tell": 1}, "mean_difference": -0.751, "mean_absolute_difference_as_percent_of_the_mean_size": 17.3, "mean_absolute_difference_in_changes_between_members_as_percent_of_their_mean_size": 25.8}}}]}